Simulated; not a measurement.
{"property": "nucleation of a metal on a surface: a small cluster, flat against heaped", "metal": "Au", "atoms": 5, "substrate": "monolayer WS₂", "series": ["Au clusters on monolayer WS₂, by the number of atoms", "Clusters of 5 atoms on monolayer WS₂, by the metal", "Clusters of 5 Au atoms, by the substrate"], "slab": "It's one free-standing layer. Its cell has 48 atoms.", "method": "Plane-wave PAW DFT in our DFT code, with a dipole correction, a 2×2 k-mesh and 0.03 eV of Gaussian smearing, from which the energies are extrapolated to none. r²SCAN+rVV10 (cutoff 450 eV) chose the structures. PBEsol (420 eV) and rev-vdW-DF2 (420 eV) relaxed those again wherever they give a value, with no wider search. Each of these has its own lattice constant. In our DFT code each final energy had a search for lower electronic states with collinear spins, which doesn't try every magnetic order. There is no spin–orbit, zero-point or thermal term, and no vibrations were calculated. The free atom is in each method's lowest state, which needn't be the real atom's.", "search": "The learned potentials PET-MAD-S v1.6.0 and PET-OMat-S v1.0.0 (with D3) and a third one relaxed 502 random, grown and altered starts, and any that split or came within 4.3 Å of its periodic image was dropped. r²SCAN+rVV10 at 450 eV on a 1×1 k-mesh shifted off Γ began to relax 14 of their low structures, and went on with 6, of which 3 had the full settings. A potential also chose some of the relaxations' steps, but every structure here ends on DFT's own forces (at most 0.06 eV/Å, or 0.08 in the other relaxed methods).", "definitions": "A cluster is heaped if an atom sits on top of others, or stands over 1.2 Å above one and clearly further from the slab, so an upright one counts. Any other is called flat, and can be tilted, puckered or even three-dimensional. Either may be a saddle. One under which a bond of the slab has parted counts apart, as reacted. Reactions, alloying and defects weren't searched for. But for their difference, the energies are of the lower of flat and heaped, and a positive binding is a gain.", "known_errors": "This method missed our own marks against measurements. In r²SCAN+rVV10, dimers' binding on metals had a median error of 47% (0.09 eV; always guessing the measured median gives 34%), too strong in 6 of 14, with the right sign in 10 of 11 changes over 0.1 eV. Lone atoms' binding, nearly all on metals, had a median error of 26% (0.53 eV; always guessing the measured median gives 15%), too strong in 21 of 26, with the right sign in 48 of 62 changes over 0.1 eV. Whether the flat cluster of six is the lower gave the observed wetting in 50 of 59 pairs, and wrongly said 'wets' in 9 and 'does not wet' in 0, while guessing that metals alone are wetted gets 50. No nitride, silica or passivated face was among these. A search of twice the effort from another seed, on 25 random pairs of this sort, ended over 0.1 eV lower for 8 of 129 structures and as much higher for 1 (by at most 1.2 eV, or 11% of that one's binding against free atoms). It found 6 forms that the first hadn't, and missed 3. With a denser mesh (and a metal one layer thicker) or a wider sheet, the binding per atom of 12 clusters of four against free atoms moved by at most 0.09 eV (2%). Heaped less flat moved by at most 0.11 eV (10% of its mean size), but for one case whose new search missed the lowest heap, by 2.0 eV.", "doubts": ["Some of these results are doubtful; see the notes after them."], "note": "Its flat form's atoms differ in height by 1.1 Å, so that form isn't a level layer.", "energies_eV": {"heaped less flat, for the whole cluster (positive if flat is lower)": {"r²SCAN+rVV10": -0.3, "PBEsol": -0.36}, "binding per atom, against lone adatoms": {"r²SCAN+rVV10": 1.34, "PBEsol": 1.42, "rev-vdW-DF2": 1.25}, "binding of the last atom, against a lone adatom": {"r²SCAN+rVV10": 1.41, "PBEsol": 1.51, "rev-vdW-DF2": 1.25}, "energy per atom over the bulk metal": {"r²SCAN+rVV10": 1.51, "PBEsol": 1.41, "rev-vdW-DF2": 1.29}, "binding per atom, against free atoms": {"r²SCAN+rVV10": 2.31, "PBEsol": 2.32, "rev-vdW-DF2": 2.08}, "binding against two clusters, of 3 and 2 atoms": {"r²SCAN+rVV10": 1.52, "PBEsol": 1.54, "rev-vdW-DF2": 1.28}}, "agreement_on_the_sign": {"heaped less flat, for the whole cluster (positive if flat is lower)": "all 2 methods agree", "binding per atom, against lone adatoms": "all 3 methods agree"}, "changes_of_form": ["In rev-vdW-DF2 the flat cluster became heaped."], "structures_in_r²SCAN+rVV10": {"surface_cell_ang": [[12.68, 0.0], [6.34, 10.98]], "flat": {"shape": "three-dimensional", "raised_atoms": 0, "distances_between_neighbours_ang": [2.63, 2.63, 2.66, 2.66, 2.69, 2.72, 2.73], "each_atom's_nearest_in_the_slab_ang": ["S 2.56", "S 3.45", "S 2.46", "S 2.44", "S 2.55"], "heights_over_the_clean_slab's_highest_atom_but_H_ang": [2.44, 3.45, 2.38, 2.36, 2.42], "largest_move_of_a_slab_atom_but_H_ang": 0.03, "bader_charge_e": 0.02, "atoms'_Hirshfeld_moments_muB": [0.1, 0.2, 0.2, 0.2, 0.1], "moment_of_the_cell_muB": 1.0, "highest_filled_and_lowest_empty_level_on_the_mesh_from_the_vacuum_eV": [-5.17, -4.95], "binding_within_the_cluster_lifted_off_and_frozen_eV": 9.09, "binding_of_that_frozen_cluster_to_the_slab_eV": 2.16, "distance_to_its_periodic_image_ang": 7.9, "atoms_from_its_middle_ang": ["Au -0.30 2.60 -0.17", "Au 0.62 0.35 0.84", "Au -1.89 0.47 -0.23", "Au -0.54 -1.86 -0.25", "Au 2.11 -1.56 -0.19"], "nearest_slab_atoms_ang": ["S -0.92 -2.38 -2.60", "S -2.51 0.38 -2.60", "S 2.30 -2.36 -2.60", "S -0.88 3.15 -2.60"]}, "heaped": {"shape": "planar", "raised_atoms": 2, "distances_between_neighbours_ang": [2.63, 2.63, 2.67, 2.67, 2.69, 2.69, 2.71], "each_atom's_nearest_in_the_slab_ang": ["S 4.83", "S 2.41", "S 2.34", "S 4.83", "S 2.41"], "heights_over_the_clean_slab's_highest_atom_but_H_ang": [4.61, 2.34, 2.31, 4.61, 2.34], "largest_move_of_a_slab_atom_but_H_ang": 0.03, "bader_charge_e": 0.01, "atoms'_Hirshfeld_moments_muB": [0.2, 0.1, 0.1, 0.2, 0.1], "moment_of_the_cell_muB": 1.0, "highest_filled_and_lowest_empty_level_on_the_mesh_from_the_vacuum_eV": [-4.48, -4.35], "binding_within_the_cluster_lifted_off_and_frozen_eV": 9.33, "binding_of_that_frozen_cluster_to_the_slab_eV": 2.21, "distance_to_its_periodic_image_ang": 7.3, "atoms_from_its_middle_ang": ["Au 0.64 1.19 1.36", "Au 1.37 2.32 -0.90", "Au 0.03 -0.02 -0.93", "Au -0.71 -1.15 1.36", "Au -1.32 -2.34 -0.90"], "nearest_slab_atoms_ang": ["S 0.11 -0.06 -3.27", "S -1.49 -2.82 -3.25", "S 1.70 2.70 -3.25"]}}, "lone_adatom": {"binding_against_the_free_atom_eV": {"r²SCAN+rVV10": 0.96, "PBEsol": 0.91, "rev-vdW-DF2": 0.83}, "in_r²SCAN+rVV10": {"each_atom's_nearest_in_the_slab_ang": ["S 2.32"], "heights_over_the_clean_slab's_highest_atom_but_H_ang": [2.29], "largest_move_of_a_slab_atom_but_H_ang": 0.03, "bader_charge_e": -0.08, "atoms'_Hirshfeld_moments_muB": [0.7], "moment_of_the_cell_muB": 1.0, "highest_filled_and_lowest_empty_level_on_the_mesh_from_the_vacuum_eV": [-5.26, -4.42]}}, "free_atom's_unpaired_electrons": {"r²SCAN+rVV10": 1.0, "PBEsol": 1.0, "rev-vdW-DF2": 1.0, "HSE06+D3(BJ)": 1.0, "r²SCAN+rVV10 in VASP": 1.0}, "bulk_metal_cohesive_energy_eV": {"r²SCAN+rVV10": 3.82, "PBEsol": 3.73, "rev-vdW-DF2": 3.37}, "clean_slab_in_r²SCAN+rVV10": {"band_edges_from_the_vacuum_on_a_3x3_mesh_through_Gamma_eV": [-5.95, -3.98]}, "other_runs": "Those of the lone adatom, the clean slab and the other references are in this pair's record of two atoms, and each smaller cluster's in its own.", "notes_on_the_results": {"doubts": ["The program questioned the state or energy of the flat cluster in PBEsol (unconfirmed_state)."]}, "run_times": ["relaxations with a learned potential, and not DFT, 4 runs (53 atoms): 1 to 28 s each on one shared H100.", "search for a cluster's structures on the learned potential PET-MAD-S v1.6.0 (53 atoms): 246 s on 8 vCPUs (Intel Xeon).", "search for a cluster's structures on the learned potential PET-OMat-S v1.0.0 (53 atoms): 202 s on 8 vCPUs (Intel Xeon).", "r²SCAN+rVV10 points of a first look at a cluster (first steps chosen on PET-MAD-S v1.6.0, corrected to them), in our DFT code, 3 runs (53 atoms): 72 to 282 s each on 8 vCPUs (AMD EPYC, Intel Xeon).", "r²SCAN+rVV10 points of a first look at a cluster (first steps chosen on PET-OMat-S v1.0.0, corrected to them), in our DFT code, 3 runs (53 atoms): 86 to 147 s each on 8 vCPUs (AMD EPYC, Intel Xeon).", "r²SCAN+rVV10 points of a first look at a cluster, in our DFT code, 8 runs (53 atoms): 60 to 184 s each on 8 vCPUs (AMD EPYC, Intel Xeon).", "r²SCAN+rVV10 points that relax a cluster (first steps chosen on PET-OMat-S v1.0.0, corrected to them), in our DFT code, 2 runs (53 atoms): 67 to 68 s each on 8 vCPUs (AMD EPYC).", "r²SCAN+rVV10 points that relax a cluster (first steps chosen on PET-MAD-S v1.6.0, corrected to them), in our DFT code, 2 runs (53 atoms): 43 to 755 s each on 8 vCPUs (AMD EPYC, Intel Xeon).", "r²SCAN+rVV10 points that relax a cluster, in our DFT code, 2 runs (53 atoms): 28 to 137 s each on 8 vCPUs (AMD EPYC, Intel Xeon).", "r²SCAN+rVV10 points that relax a cluster, with the search for lower states (first steps chosen on PET-OMat-S v1.0.0, corrected to them), in our DFT code, 2 runs (53 atoms): 535 to 552 s each on 16 vCPUs (AMD EPYC, AMD EPYC 9755).", "r²SCAN+rVV10 points that relax a cluster, with the search for lower states (first steps chosen on PET-MAD-S v1.6.0, corrected to them), in our DFT code (53 atoms): 280 s on 16 vCPUs (AMD EPYC).", "PBEsol points that relax a cluster, with the search for lower states (first steps chosen on PET-OMat-S v1.0.0, corrected to them), in our DFT code (53 atoms): 431 s on 16 vCPUs (AMD EPYC 9755).", "rev-vdW-DF2 points that relax a cluster, with the search for lower states (first steps chosen on PET-OMat-S v1.0.0, corrected to them), in our DFT code (53 atoms): 294 s on 16 vCPUs (AMD EPYC).", "r²SCAN+rVV10 single points of a cluster lifted off its slab, with the search for lower states, in our DFT code, 2 runs (5 atoms): 144 to 204 s each on 8 vCPUs (AMD EPYC 9755).", "PBEsol points that relax a cluster, with the search for lower states (first steps chosen on PET-MAD-S v1.6.0, corrected to them), in our DFT code (53 atoms): 215 s on 16 vCPUs (Intel Xeon).", "rev-vdW-DF2 points that relax a cluster, with the search for lower states (first steps chosen on PET-MAD-S v1.6.0, corrected to them), in our DFT code (53 atoms): 175 s on 16 vCPUs (AMD EPYC)."]}